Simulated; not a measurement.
{"material": "P-6m2 WC(10-10) on I-42d ZnGeAs₂(100)", "family": "metals on semiconductors and insulators", "design": {"substrate": "ZnGeAs2", "film": "WC", "fit": 1}, "method": "One abrupt interface between two stoichiometric slabs in vacuum, at 0 K, with the film strained to the substrate. Indices are on the axes of each space group's standard setting. Each crystal was relaxed beforehand in r²SCAN+rVV10 in VASP. The learned potential PET-MAD ranked its faces and endings, and with D3 chose the arrangement, and but for magnetic metals and some other magnets set the film's thinning and inner displacements and each slab's far face, which DFT holds as they are. r²SCAN+rVV10 in our DFT code (PAW, 480 eV, dipole correction) relaxed up to 6 Å on each side of the interface, and the same atoms of each slab alone, for up to three pairs of endings. The values are those of the pair with the highest work of separation less the cost of its two cuts, which is the potential's less what the bare slabs gain in DFT. Band edges are those of the unstrained bulk crystals in HSE06, plus any spin–orbit shift from r²SCAN in VASP, lined up by the atoms' potentials in each slab's middle, and followed to the interface along any field there.", "check_against_measurements": {"summary": "The barriers were compared with published measurements on 249 pairs, whatever face was measured and with a pair's two barriers related by its measured gap, and were 0.45 eV off for electrons and 0.53 for holes (root mean square), with the largest misses on wide gaps. Their differences between two substrates under one metal beat predicting none, though for electrons only narrowly without the gaps of over 5 eV, but those between two metals on one substrate didn't: they were 0.44 eV off against 0.38, though 70% of those measured at 0.2 eV or more had the right sign. The works were compared with those of 62 pairs, mostly from liquid drops on ceramics or glass and then raised by 28% (the median by which the solid metals' calculated surface energies exceed their liquids' measured surface tensions), and were 0.76 J/m² too high on average, most of all on nitrides, SiC and diamond, and their differences were worse than predicting none (1.04 against 0.54 J/m²). The dipole is unchecked. Where two metals' barriers were calculated to differ by 0.65 eV or more, the measured difference was typically a third of that, so a ranking of metals is the calculation's, and may not hold in real contacts. The 25 electron barriers that were calculated at 0.6 eV or less, with 1.5 eV or more for holes, were 0.5 eV too low on average. About a fifth of the library was added after this comparison: most of its magnets, ordered alloys and semimetals, every crystal of over 24 atoms, and those with Pr, Nd or a noble gas. Eleven electron barriers with those metals, seven of them Cr's, were then 0.77 eV off, or 0.43 without Cr on BN, which was 2.2 eV too low. Three more were stopped unfinished.", "properties": {"electron barrier": {"bar": "missed, with an error in a change of substrate of 0.63 eV, against a bar of 0.40 and 1.31 for predicting no change", "least_change_taken_as_resolved": "0.65 eV"}, "hole barrier": {"bar": "missed, with an error in a change of substrate of 0.80 eV, against a bar of 0.40 and 1.71 for predicting no change", "least_change_taken_as_resolved": "0.8 eV"}}, "failed": {"a barrier's change between two metals on one substrate": "an error of 0.44 eV, against a bar of 0.40 and 0.38 for predicting no change", "work of separation": "an error in a change of 1.04 J/m², against a bar of 0.45 and 0.54 for predicting no change"}}, "warnings": ["Nothing tests how far the two crystals would react in time, or whether this interface could be grown. Other faces, endings or oxygen contents can give very different values."], "caution": "Some of these results are doubtful; see the notes after them.", "substrate": {"formula": "ZnGeAs2", "space_group": "I-42d", "lattice_lengths_A": [5.655, 5.655, 11.166], "face": "(100)", "cells_in_the_ending": 1, "outer_planes_before_relaxing": "As₂, Zn₂Ge₂ at 1.4 Å, As₄ at 2.8 Å (the cut goes through a plane of As₄, and leaves it partly filled, with As₂)", "on_the_relaxed_bare_face": "each element's outermost atom lies at a depth of 0.0 Å for As, 1.5 Å for Ge and 1.6 Å for Zn", "hse06_gap_eV": 1.02, "r2scan_rvv10_gap_without_spin_orbit_coupling_eV": 0.65, "spin_orbit_coupling_included": true, "bare_ionisation_energy_eV": 5.01, "bare_electron_affinity_eV": 3.99}, "film": {"formula": "WC", "space_group": "P-6m2", "lattice_lengths_A": [2.905, 2.905, 2.833], "face": "(10-10)", "cells_in_the_ending": 1, "outer_planes_before_relaxing": "C, W at 0.8 Å, C at 2.5 Å", "on_the_relaxed_bare_face": "each element's outermost atom lies at a depth of 0.0 Å for C and 0.6 Å for W", "note": "The lattice lengths are the unstrained crystal's, and the bare levels the strained film's.", "bare_work_function_eV": 5.57}, "fit": "8 cells of WC(10-10) on 1 of ZnGeAs₂(100), with [1-210] along [010], in 63.1 Å² and 144 atoms; the film is strained by −1.5% and −2.7% in the plane and +1.2% along its normal", "values": {"electron_barrier_eV": 0.58, "hole_barrier_eV": 0.44, "work_of_separation_J_per_m2": 1.75, "shortest_distance_across_A": 1.95, "interface_dipole_eV": 0.99}, "standard_errors": {}, "definitions": {"electron_barrier_eV": "The substrate's conduction edge less the Fermi level.", "hole_barrier_eV": "The Fermi level less the substrate's valence edge.", "work_of_separation_J_per_m2": "The energy to part the interface into two relaxed slabs, with the film still strained.", "shortest_distance_across_A": "The shortest distance between an atom of the substrate and one of the film.", "interface_dipole_eV": "How far joining raises the film's levels against the substrate's, from where a common vacuum level puts them."}, "search": ["the learned potential PET-MAD, with D3's dispersion, relaxed 32 placings of 2 pairs of endings, and has a work of separation of 1.51 J/m² for this one", "ZnGeAs₂ ends, before relaxing and in one cell of its face, in As₂, Zn₂Ge₂ at 1.4 Å, As₄ at 2.8 Å (the cut goes through a plane of As₄, and leaves it partly filled, with As₂)", "WC ends, before relaxing and in one cell of its face, in C, W at 0.8 Å, C at 2.5 Å"], "other_endings": ["in the same DFT with ZnGeAs₂ ending in ZnGe, As₄ at 1.4 Å, Zn₂Ge₂ at 2.8 Å (the cut goes through a plane of Zn₂Ge₂, and leaves it partly filled, with ZnGe), which ranks 0.25 J/m² behind: electron barrier 0.36 eV, hole barrier 0.66 eV, dipole +1.65 eV and work of separation 1.59 J/m², with a bare ionisation energy of 4.58 eV for ZnGeAs₂ and C–Ge nearest across (its joined cell's furthest atom, of Ge, moved 1.90 Å; less sure, for a rearranged joined cell)"], "bonding": "shortest distance across 1.95 Å (C–As, the film's atom first); contacts within 1.17 times their covalent radii and 0.7 Å of both atoms' shortest: C–As 4.8 per nm² at 1.95–2.06 Å, C–Ge 3.2 per nm² at 1.99–2.02 Å, C–Zn 3.2 per nm² at 2.08–2.11 Å, W–As 3.2 per nm² at 2.64–2.71 Å", "structure": {"cell_A": [[5.655, 0.0, 0.0], [0.0, 11.166, 0.0], [0.0, 0.0, 48.0]], "symbols": "As As Zn Zn Ge Ge As As As As Zn Zn Ge Ge As As As As Zn Zn Ge Ge As As As As Zn Zn Ge Ge As As As As Zn Zn Ge Ge As As As As Zn Zn Ge Ge As As As As Zn Zn Ge Ge As As As As Zn Zn Ge Ge As As W C W C W C W C W C W C W C W C W C W C W C W C W C W C W C W C W C W C W C W C W C W C W C W C W C W C W C W C W C W C W C W C W C W C W C W C W C W C W C W C", "substrate_atoms": 64, "positions_from_the_learned_potential_A": [[1.06, 0.61, 6.9], [4.94, 9.99, 7.01], [2.19, 6.41, 8.76], [0.35, 2.24, 8.56], [2.9, 10.94, 8.4], [0.47, 8.26, 8.48], [1.53, 9.77, 10.03], [4.32, 7.1, 9.74], [4.12, 1.42, 9.76], [1.39, 4.22, 9.69], [5.61, 0.06, 11.2], [2.9, 8.33, 11.3], [5.59, 5.57, 11.17], [2.81, 2.84, 11.2], [4.24, 4.19, 12.63], [1.42, 1.4, 12.64], [1.41, 6.98, 12.64], [4.24, 9.77, 12.64], [2.83, 5.58, 14.05], [5.66, 2.79, 14.05], [2.83, 0.0, 14.05], [0.0, 8.37, 14.05], [1.41, 9.77, 15.46], [4.24, 6.98, 15.46], [4.24, 1.4, 15.46], [1.41, 4.19, 15.47], [0.0, 0.0, 16.88], [2.83, 8.37, 16.88], [5.66, 5.58, 16.88], [2.83, 2.79, 16.88], [4.24, 4.19, 18.29], [1.42, 1.4, 18.29], [1.41, 6.98, 18.29], [4.24, 9.77, 18.29], [2.83, 5.58, 19.7], [0.0, 2.79, 19.7], [2.83, 0.0, 19.7], [0.0, 8.37, 19.7], [1.41, 9.77, 21.11], [4.24, 6.98, 21.12], [4.24, 1.4, 21.12], [1.41, 4.19, 21.12], [0.0, 0.0, 22.53], [2.83, 8.37, 22.53], [0.0, 5.58, 22.53], [2.83, 2.79, 22.53], [4.23, 4.19, 24.02], [1.46, 1.36, 23.95], [1.37, 7.04, 23.88], [4.3, 9.69, 23.89], [2.83, 5.81, 25.32], [0.0, 2.66, 25.41], [2.91, 11.07, 25.27], [0.01, 8.34, 25.4], [1.47, 9.8, 26.73], [4.17, 7.14, 26.92], [4.31, 1.12, 26.8], [1.17, 4.46, 26.57], [0.15, 0.0, 28.35], [3.19, 9.0, 28.3], [5.04, 5.05, 28.15], [2.33, 1.51, 28.25], [2.83, 3.89, 28.23], [1.28, 7.14, 28.75], [4.15, 0.22, 41.1], [5.57, 1.62, 40.32], [5.57, 0.22, 38.62], [4.16, 1.62, 37.75], [4.16, 0.22, 36.06], [5.58, 1.62, 35.21], [5.58, 0.22, 33.51], [4.16, 1.62, 32.66], [4.18, 0.22, 30.95], [5.58, 1.61, 30.24], [1.33, 0.22, 41.1], [2.74, 1.62, 40.32], [2.74, 0.22, 38.62], [1.33, 1.62, 37.75], [1.33, 0.22, 36.06], [2.75, 1.62, 35.21], [2.75, 0.22, 33.52], [1.34, 1.62, 32.65], [1.33, 0.21, 30.95], [2.76, 1.61, 30.2], [4.15, 3.01, 41.1], [5.57, 4.41, 40.32], [5.57, 3.01, 38.62], [4.16, 4.41, 37.75], [4.16, 3.01, 36.06], [5.58, 4.41, 35.21], [5.57, 3.01, 33.51], [4.16, 4.41, 32.64], [4.17, 3.0, 30.94], [5.54, 4.46, 30.1], [1.33, 3.01, 41.1], [2.74, 4.41, 40.32], [2.74, 3.01, 38.62], [1.33, 4.41, 37.75], [1.33, 3.01, 36.06], [2.75, 4.41, 35.21], [2.75, 3.01, 33.52], [1.33, 4.39, 32.66], [1.31, 3.0, 30.95], [2.73, 4.39, 30.11], [4.15, 5.81, 41.1], [5.57, 7.2, 40.32], [5.57, 5.81, 38.62], [4.16, 7.2, 37.75], [4.16, 5.81, 36.06], [5.58, 7.2, 35.21], [5.57, 5.8, 33.52], [4.16, 7.2, 32.65], [4.16, 5.81, 30.94], [5.61, 7.2, 30.24], [1.33, 5.81, 41.1], [2.74, 7.2, 40.32], [2.74, 5.81, 38.62], [1.33, 7.2, 37.75], [1.33, 5.81, 36.06], [2.75, 7.2, 35.21], [2.75, 5.8, 33.51], [1.33, 7.2, 32.68], [1.32, 5.8, 31.0], [2.7, 7.19, 30.21], [4.15, 8.6, 41.1], [5.57, 9.99, 40.32], [5.57, 8.6, 38.62], [4.16, 9.99, 37.75], [4.16, 8.6, 36.06], [5.58, 9.99, 35.21], [5.58, 8.6, 33.52], [4.16, 9.99, 32.65], [4.16, 8.62, 30.93], [5.58, 10.01, 30.18], [1.33, 8.6, 41.1], [2.74, 9.99, 40.32], [2.74, 8.6, 38.62], [1.33, 9.99, 37.75], [1.33, 8.6, 36.06], [2.75, 9.99, 35.21], [2.75, 8.6, 33.52], [1.34, 10.01, 32.66], [1.33, 8.62, 30.99], [2.78, 9.97, 30.16]], "relaxed_positions_A": [[1.06, 0.61, 6.9], [4.94, 9.99, 7.01], [2.19, 6.41, 8.76], [0.35, 2.24, 8.56], [2.9, 10.94, 8.4], [0.47, 8.26, 8.48], [1.53, 9.77, 10.03], [4.32, 7.1, 9.74], [4.12, 1.42, 9.76], [1.39, 4.22, 9.69], [5.61, 0.06, 11.2], [2.9, 8.33, 11.3], [5.59, 5.57, 11.17], [2.81, 2.84, 11.2], [4.24, 4.19, 12.63], [1.42, 1.4, 12.64], [1.41, 6.98, 12.64], [4.24, 9.77, 12.64], [2.83, 5.58, 14.05], [5.66, 2.79, 14.05], [2.83, 0.0, 14.05], [0.0, 8.37, 14.05], [1.41, 9.77, 15.46], [4.24, 6.98, 15.46], [4.24, 1.4, 15.46], [1.41, 4.19, 15.47], [0.0, 0.0, 16.88], [2.83, 8.37, 16.88], [5.66, 5.58, 16.88], [2.83, 2.79, 16.88], [4.24, 4.19, 18.29], [1.42, 1.4, 18.29], [1.41, 6.98, 18.29], [4.24, 9.77, 18.29], [2.83, 5.58, 19.7], [0.0, 2.79, 19.7], [2.83, 0.0, 19.7], [0.0, 8.37, 19.7], [1.41, 9.77, 21.11], [4.24, 6.98, 21.12], [4.24, 1.4, 21.12], [1.41, 4.19, 21.12], [0.0, 0.0, 22.53], [2.83, 8.37, 22.53], [0.0, 5.58, 22.53], [2.83, 2.79, 22.53], [4.24, 4.19, 24.02], [1.46, 1.36, 23.94], [1.38, 7.03, 23.88], [4.3, 9.69, 23.89], [2.85, 5.83, 25.33], [-0.01, 2.63, 25.43], [2.92, 11.08, 25.26], [-0.01, 8.3, 25.4], [1.47, 9.78, 26.66], [4.14, 7.16, 26.98], [4.3, 1.08, 26.85], [1.18, 4.44, 26.56], [0.16, -0.11, 28.34], [3.12, 9.11, 28.31], [5.14, 5.02, 28.19], [2.33, 1.5, 28.31], [2.85, 3.89, 28.24], [1.28, 7.15, 28.73], [4.15, 0.23, 41.08], [5.56, 1.63, 40.31], [5.57, 0.23, 38.6], [4.15, 1.63, 37.73], [4.15, 0.23, 36.05], [5.57, 1.63, 35.19], [5.57, 0.23, 33.51], [4.16, 1.63, 32.66], [4.17, 0.23, 30.98], [5.56, 1.64, 30.29], [1.32, 0.23, 41.08], [2.73, 1.63, 40.31], [2.74, 0.23, 38.6], [1.32, 1.63, 37.73], [1.33, 0.23, 36.05], [2.74, 1.63, 35.19], [2.75, 0.23, 33.51], [1.33, 1.63, 32.65], [1.33, 0.22, 30.97], [2.75, 1.61, 30.25], [4.15, 3.03, 41.08], [5.56, 4.42, 40.31], [5.57, 3.03, 38.6], [4.15, 4.42, 37.73], [4.15, 3.03, 36.05], [5.57, 4.42, 35.19], [5.57, 3.02, 33.5], [4.15, 4.42, 32.62], [4.16, 3.01, 30.97], [5.53, 4.46, 30.09], [1.32, 3.03, 41.08], [2.73, 4.42, 40.31], [2.74, 3.03, 38.6], [1.32, 4.42, 37.73], [1.33, 3.03, 36.05], [2.74, 4.42, 35.19], [2.74, 3.02, 33.5], [1.32, 4.41, 32.64], [1.3, 3.02, 30.96], [2.72, 4.4, 30.12], [4.15, 5.82, 41.08], [5.56, 7.21, 40.31], [5.57, 5.82, 38.6], [4.15, 7.21, 37.73], [4.15, 5.82, 36.05], [5.57, 7.21, 35.19], [5.56, 5.81, 33.5], [4.16, 7.22, 32.64], [4.14, 5.83, 30.95], [5.6, 7.23, 30.24], [1.32, 5.82, 41.08], [2.73, 7.21, 40.31], [2.74, 5.82, 38.6], [1.32, 7.21, 37.73], [1.33, 5.82, 36.05], [2.74, 7.21, 35.19], [2.74, 5.82, 33.5], [1.33, 7.21, 32.67], [1.32, 5.81, 31.0], [2.69, 7.19, 30.23], [4.15, 8.61, 41.08], [5.56, 10.0, 40.31], [5.57, 8.61, 38.6], [4.15, 10.0, 37.73], [4.15, 8.61, 36.05], [5.57, 10.0, 35.19], [5.57, 8.61, 33.5], [4.16, 10.0, 32.64], [4.16, 8.62, 30.94], [5.59, 10.04, 30.17], [1.32, 8.61, 41.08], [2.73, 10.0, 40.31], [2.74, 8.61, 38.6], [1.32, 10.0, 37.73], [1.33, 8.61, 36.05], [2.74, 10.0, 35.19], [2.75, 8.61, 33.5], [1.34, 10.01, 32.65], [1.33, 8.62, 31.0], [2.78, 9.98, 30.16]], "largest_force_eV_per_A": 0.052}, "notes_on_the_results": {"known_limit": "Against measurements of liquid metals on crystals with a gap, this method's works of separation did worse than predicting no change. They are those of ideal, clean faces, and can be many times the measured ones, above all on diamond, SiC and nitrides. Our DFT code often warns that a k-mesh, which is shifted off Γ, lacks the crystal's symmetry. For 107 bulk crystals with that warning, the HSE06 gaps were within 0.1 eV of VASP's. Its effect on the slabs is untested. ", "warnings": ["ZnGeAs₂'s bare levels, and so the dipole, are those of its partly filled plane, and may be far from a real surface's. So may the line-up, where the crystals hardly bond.", "The joined cell has rearranged, moving an atom of As in ZnGeAs₂ by 2.0 Å, and another search could end elsewhere."]}, "run_times": ["structure search with the learned potential PET-MAD and D3 (144 atoms): 270 s on 16 vCPUs (AMD EPYC).", "r²SCAN+rVV10 potentials and edges of a bulk crystal in our DFT code (8 atoms): 7 s on 16 vCPUs (Intel Xeon).", "HSE06 band edges of a bulk crystal in our DFT code (8 atoms): 28 s on 16 vCPUs (Intel Xeon).", "r²SCAN+rVV10 relaxation of a slab in our DFT code, 5 runs (64 to 144 atoms): 92 to 3,167 s each on 16 vCPUs (Intel Xeon).", "r²SCAN+rVV10 single point of a slab in our DFT code, 2 runs (144 atoms): 328 to 436 s each on 60 vCPUs (Intel Xeon).", "r²SCAN+rVV10 single point of a slab in our DFT code, 3 runs (64 to 80 atoms): 137 to 217 s each on 16 vCPUs (Intel Xeon)."]}